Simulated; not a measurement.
{"formula": "LuCmV2O8", "space_group": "I-4m2", "property": "Bader charges", "method": {"name": "r²SCAN, with Bader's analysis of the density", "program": "our DFT code", "known_error": "In our tests on over 100 crystals, our DFT code's and VASP's mean charges of an element differed by 0.01 e in the median, and by about 0.3 e at most, in perchlorates, where our DFT code's match a calculation with all the electrons."}, "notes": ["A Bader charge is not an oxidation state: in a salt it's usually smaller, and in an alloy it also counts how the atoms share the space.", "Our own script averages the atoms' charges, and gives any maximum of the density on a bond between two like atoms of a non-metal or metalloid to those atoms.", "The values leave out spin–orbit coupling.", "The remaining notes are on the crystal's structure and ground state.", "Nearly all the compounds of Cm from which the hull is built are copies of like elements' compounds, so a missing competing phase is likelier than usual.", "The gap in r²SCAN is typically 20 to 30% too narrow, by our tests.", "With spin–orbit coupling a gap in r²SCAN is usually too narrow, so it needn't be nearer the real one than the gap without.", "r²SCAN can choose the wrong magnetic order, or give one to a crystal that really has none."], "caution": "The crystal's structure or ground state is in some doubt; see the notes after the results.", "values": {"mean_charges_e": {"Lu": 2.3, "Cm": 2.22, "V": 2.26, "O": -1.13}, "mean_basin_volumes_Å3": {"Lu": 11.8, "Cm": 15.9, "V": 7.4, "O": 14.9}}, "structure": {"cell": {"a": 7.163, "c": 6.307}, "sites": [["Lu", "2a", 0, 0, 0], ["Cm", "2c", 0, 0.5, 0.25], ["V", "2b", 0, 0, 0.5], ["V", "2d", 0, 0.5, 0.75], ["O", "8i", 0.1798, 0, 0.6773], ["O", "8i", 0.312, 0, 0.0822]], "relaxed_in": "r²SCAN", "starting_structure": "a guess, made by putting other elements into another crystal's structure, with its cell estimated from like compounds, by learned potentials and a fit to DFT's volumes"}, "ground_state": {"method": "r²SCAN", "program": "our DFT code", "energy_above_hull_meV_per_atom": 12, "magnetic_order": "ferromagnetic", "kind_of_order_is_decided_in_this_method": false}, "notes_on_the_results": {"notes": ["The remaining notes are on the crystal's structure and ground state.", "The magnetic order is undecided, since the lowest states are too close to rank with confidence.", "The gap depends on the order: in r²SCAN and on the same k-points, another state, with opposed spins and no net moment, has a gap that is 0.11 eV wider."]}, "run_times": {"this_property": ["Our DFT code, r²SCAN single point with Bader charges (12 atoms, 256 k-points, spin-polarised): 1.8 min on 4 vCPUs (Intel Xeon)."]}}